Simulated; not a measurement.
{"property": "nucleation of a metal on a surface: a small cluster, flat against heaped", "metal": "Re", "atoms": 3, "substrate": "monolayer MoS₂", "series": ["Re clusters on monolayer MoS₂, by the number of atoms", "Clusters of 3 atoms on monolayer MoS₂, by the metal", "Clusters of 3 Re atoms, by the substrate"], "slab": "It's one free-standing layer. Its cell has 48 atoms.", "method": "Plane-wave PAW DFT, with a dipole correction, a 2×2 k-mesh and 0.03 eV of Gaussian smearing, from which the energies are extrapolated to none. r²SCAN+rVV10 (cutoff 450 eV) chose the structures. PBEsol (420 eV) and rev-vdW-DF2 (420 eV) relaxed those again wherever they give a value, with no wider search. Each of these has its own lattice constant. In the DFT code each final energy had a search for lower electronic states with collinear spins, which doesn't try every magnetic order. There is no spin–orbit, zero-point or thermal term, and no vibrations were calculated. The free atom is in each method's lowest state, which needn't be the real atom's.", "search": "The learned potentials PET-MAD-S v1.6.0 and PET-OMat-S v1.0.0 (with D3) and a third one relaxed 370 random, grown and altered starts, and any that split or came within 4.3 Å of its periodic image was dropped. r²SCAN+rVV10 at 450 eV on a 1×1 k-mesh shifted off Γ began to relax 20 of their low structures, and went on with 7, of which 4 had the full settings. A potential also chose some of the relaxations' steps, but every structure here ends on DFT's own forces (at most 0.06 eV/Å, or 0.08 in the other relaxed methods).", "definitions": "A cluster is heaped if an atom sits on top of others, or stands over 1.2 Å above one and clearly further from the slab, so an upright one counts. Any other is called flat, and can be tilted, puckered or even three-dimensional. Either may be a saddle. One under which a bond of the slab has parted counts apart, as reacted. Reactions, alloying and defects weren't searched for. But for their difference, the energies are of the lower of flat and heaped, and a positive binding is a gain.", "known_errors": "This method missed our own marks against measurements. In r²SCAN+rVV10, dimers' binding on metals had a median error of 47% (0.09 eV; always guessing the measured median gives 34%), too strong in 6 of 14, with the right sign in 10 of 11 changes over 0.1 eV. Lone atoms' binding, nearly all on metals, had a median error of 26% (0.53 eV; always guessing the measured median gives 15%), too strong in 21 of 26, with the right sign in 48 of 62 changes over 0.1 eV. Whether the flat cluster of six is the lower gave the observed wetting in 50 of 59 pairs, and wrongly said 'wets' in 9 and 'does not wet' in 0, while guessing that metals alone are wetted gets 50. No nitride, silica or passivated face was among these. A search of twice the effort from another seed, on 25 random pairs of this sort, ended over 0.1 eV lower for 8 of 129 structures and as much higher for 1 (by at most 1.2 eV, or 11% of that one's binding against free atoms). It found 6 forms that the first hadn't, and missed 3. With a denser mesh (and a metal one layer thicker) or a wider sheet, the binding per atom of 12 clusters of four against free atoms moved by at most 0.09 eV (2%). Heaped less flat moved by at most 0.11 eV (10% of its mean size), but for one case whose new search missed the lowest heap, by 2.0 eV.", "doubts": ["Some of these results are doubtful; see the notes after them."], "energies_eV": {"heaped less flat, for the whole cluster (positive if flat is lower)": {"r²SCAN+rVV10": -0.93, "PBEsol": -0.98, "rev-vdW-DF2": -0.94}, "binding per atom, against lone adatoms": {"r²SCAN+rVV10": 2.15, "PBEsol": 2.29, "rev-vdW-DF2": 2.33}, "energy per atom over the bulk metal": {"r²SCAN+rVV10": 4.12, "PBEsol": 4.01, "rev-vdW-DF2": 3.89}, "binding per atom, against free atoms": {"r²SCAN+rVV10": 3.84, "PBEsol": 4.78, "rev-vdW-DF2": 4.19}}, "agreement_on_the_sign": {"heaped less flat, for the whole cluster (positive if flat is lower)": "all 3 methods agree", "binding per atom, against lone adatoms": "all 3 methods agree"}, "reacted_over_the_lowest_intact_in_r²SCAN+rVV10_eV": -1.51, "structures_in_r²SCAN+rVV10": {"surface_cell_ang": [[12.69, 0.0], [6.34, 10.99]], "flat": {"shape": "planar", "raised_atoms": 0, "distances_between_neighbours_ang": [2.19, 2.37, 2.94], "each_atom's_nearest_in_the_slab_ang": ["S 2.30, S 2.48", "S 2.19, S 2.24, S 2.46", "S 2.35"], "heights_over_the_clean_slab's_highest_atom_but_H_ang": [1.78, 1.31, 2.1], "largest_move_of_a_slab_atom_but_H_ang": 0.13, "bader_charge_e": 1.18, "atoms'_Hirshfeld_moments_muB": [1.2, 0.0, -0.3], "moment_of_the_cell_muB": 1.0, "highest_filled_and_lowest_empty_level_on_the_mesh_from_the_vacuum_eV": [-4.7, -4.2], "binding_within_the_cluster_lifted_off_and_frozen_eV": 6.35, "binding_of_that_frozen_cluster_to_the_slab_eV": 4.24, "distance_to_its_periodic_image_ang": 10.1, "atoms_from_its_middle_ang": ["Re 0.43 -1.47 0.05", "Re 0.67 1.42 -0.42", "Re -1.10 0.05 0.37"], "nearest_slab_atoms_ang": ["S 0.98 -0.24 -1.81", "S -0.68 2.65 -1.71", "S -2.23 -0.15 -1.68", "S 2.47 2.56 -1.66", "S -0.63 -2.92 -1.67", "Mo 0.92 1.71 -3.35", "S 2.52 -2.90 -1.73"]}, "heaped": {"shape": "planar", "raised_atoms": 1, "distances_between_neighbours_ang": [2.29, 2.29, 2.68], "each_atom's_nearest_in_the_slab_ang": ["S 3.33", "S 2.22, S 2.28, S 2.42", "S 2.22, S 2.28, S 2.43"], "heights_over_the_clean_slab's_highest_atom_but_H_ang": [3.23, 1.38, 1.38], "largest_move_of_a_slab_atom_but_H_ang": 0.34, "bader_charge_e": 1.09, "atoms'_Hirshfeld_moments_muB": [-0.4, 0.5, 0.5], "moment_of_the_cell_muB": 1.0, "highest_filled_and_lowest_empty_level_on_the_mesh_from_the_vacuum_eV": [-4.63, -4.14], "binding_within_the_cluster_lifted_off_and_frozen_eV": 6.38, "binding_of_that_frozen_cluster_to_the_slab_eV": 5.14, "distance_to_its_periodic_image_ang": 10.0, "atoms_from_its_middle_ang": ["Re 0.00 0.01 1.24", "Re -1.34 0.00 -0.62", "Re 1.34 0.00 -0.62"], "nearest_slab_atoms_ang": ["S 0.00 1.27 -1.85", "S -1.60 -1.84 -1.94", "S 1.60 -1.84 -1.94", "S -3.15 0.95 -1.91", "S 3.16 0.95 -1.91", "Mo -1.59 0.03 -3.55", "Mo 1.59 0.03 -3.55"]}, "reacted": {"shape": "planar", "distances_between_neighbours_ang": [2.17, 2.46, 2.64], "each_atom's_nearest_in_the_slab_ang": ["S 2.31, S 2.42", "S 2.35, S 2.40, S 2.42, Mo 2.54", "S 2.33, S 2.37"], "heights_over_the_clean_slab's_highest_atom_but_H_ang": [1.98, 0.41, 1.29], "slab_bonds_parted": {"Mo–S": 3}, "largest_move_of_a_slab_atom_but_H_ang": 2.79, "bader_charge_e": 1.53, "atoms'_Hirshfeld_moments_muB": [0.1, 0.0, 0.5], "moment_of_the_cell_muB": 1.0, "highest_filled_and_lowest_empty_level_on_the_mesh_from_the_vacuum_eV": [-4.62, -4.22], "distance_to_its_periodic_image_ang": 10.6, "atoms_from_its_middle_ang": ["Re 0.73 0.91 0.75", "Re 0.51 -1.20 -0.82", "Re -1.24 0.29 0.06"], "nearest_slab_atoms_ang": ["S 1.35 2.02 -1.18", "S -1.93 2.08 -1.24", "S 2.74 -0.72 -1.37", "S -0.13 -1.22 1.52", "S 1.25 -3.41 -1.37", "Mo 1.42 -1.70 -3.14", "S -3.37 -0.74 -1.21", "Mo -1.73 -1.67 -2.77", "Mo -0.23 1.02 -2.75", "S -1.78 -3.49 -1.26"]}}, "lone_adatom": {"binding_against_the_free_atom_eV": {"r²SCAN+rVV10": 1.69, "PBEsol": 2.49, "rev-vdW-DF2": 1.86}, "in_r²SCAN+rVV10": {"each_atom's_nearest_in_the_slab_ang": ["S 2.21, S 2.21, S 2.21"], "heights_over_the_clean_slab's_highest_atom_but_H_ang": [1.24], "largest_move_of_a_slab_atom_but_H_ang": 0.08, "bader_charge_e": 0.66, "atoms'_Hirshfeld_moments_muB": [1.7], "moment_of_the_cell_muB": 3.0, "highest_filled_and_lowest_empty_level_on_the_mesh_from_the_vacuum_eV": [-5.04, -4.4]}}, "free_atom's_unpaired_electrons": {"r²SCAN+rVV10": 5.0, "PBEsol": 5.0, "rev-vdW-DF2": 5.0, "HSE06+D3(BJ)": 5.0}, "bulk_metal_cohesive_energy_eV": {"r²SCAN+rVV10": 7.96, "PBEsol": 8.79, "rev-vdW-DF2": 8.08}, "clean_slab_in_r²SCAN+rVV10": {"band_edges_from_the_vacuum_on_a_3x3_mesh_through_Gamma_eV": [-6.16, -4.39]}, "other_runs": "Those of the lone adatom, the clean slab and the other references are in this pair's record of two atoms, and each smaller cluster's in its own.", "notes_on_the_results": {"doubts": ["The lone adatom is only metastable. A separate search found one that stretches or opens a bond of the surface, and is more strongly bound by 1.68 eV in PBEsol (40% of its binding), 1.81 eV in rev-vdW-DF2 (49% of its binding) and 1.70 eV in r²SCAN+rVV10 (50% of its binding).", "With 2 Re, a flat structure that was about 0.7 eV lower on the rough settings didn't keep that form as it was relaxed further. So the flat one that is left lies high, and the energies that would rest on it are left out.", "With 2 and 3 Re a reacted structure lies lower in r²SCAN+rVV10, so the intact ones that the energies use are only metastable."]}, "run_times": ["relaxations with a learned potential, and not DFT, 4 runs (51 atoms): 1 to 10 s each on one shared H100.", "search for a cluster's structures on the learned potential PET-MAD-S v1.6.0 (51 atoms): 243 s on 8 vCPUs (AMD EPYC).", "search for a cluster's structures on the learned potential PET-OMat-S v1.0.0 (51 atoms): 255 s on 8 vCPUs (AMD EPYC).", "r²SCAN+rVV10 points of a first look at a cluster, in the DFT code, 12 runs (51 atoms): 272 to 718 s each on 8 vCPUs (AMD EPYC 9755, Intel Xeon).", "r²SCAN+rVV10 points of a first look at a cluster (first steps chosen on PET-MAD-S v1.6.0, corrected to them), in the DFT code, 3 runs (51 atoms): 281 to 440 s each on 8 vCPUs (AMD EPYC 9755, Intel Xeon).", "r²SCAN+rVV10 points of a first look at a cluster (first steps chosen on PET-OMat-S v1.0.0, corrected to them), in the DFT code, 5 runs (51 atoms): 270 to 421 s each on 8 vCPUs (AMD EPYC 9755).", "r²SCAN+rVV10 points that relax a cluster (first steps chosen on PET-OMat-S v1.0.0, corrected to them), in the DFT code, 2 runs (51 atoms): 613 to 957 s each on 8 vCPUs (AMD EPYC 9755).", "r²SCAN+rVV10 points that relax a cluster (first steps chosen on PET-MAD-S v1.6.0, corrected to them), in the DFT code, 2 runs (51 atoms): 146 to 442 s each on 8 vCPUs (AMD EPYC 9755).", "r²SCAN+rVV10 points that relax a cluster, in the DFT code, 3 runs (51 atoms): 125 to 523 s each on 8 vCPUs (AMD EPYC, AMD EPYC 9755).", "r²SCAN+rVV10 points that relax a cluster, with the search for lower states (first steps chosen on PET-MAD-S v1.6.0, corrected to them), in the DFT code, 2 runs (51 atoms): 1,317 to 1,327 s each on 16 vCPUs (Intel Xeon, Intel Xeon 6975P-C).", "r²SCAN+rVV10 points that relax a cluster, with the search for lower states (first steps chosen on PET-OMat-S v1.0.0, corrected to them), in the DFT code (51 atoms): 500 s on 16 vCPUs (Intel Xeon).", "r²SCAN+rVV10 points that relax a cluster, with the search for lower states, in the DFT code (51 atoms): 559 s on 16 vCPUs (Intel Xeon 6975P-C).", "PBEsol points that relax a cluster, with the search for lower states, in the DFT code (51 atoms): 148 s on 16 vCPUs (AMD EPYC).", "rev-vdW-DF2 points that relax a cluster, with the search for lower states, in the DFT code (51 atoms): 350 s on 16 vCPUs (Intel Xeon).", "r²SCAN+rVV10 single points of a cluster lifted off its slab, with the search for lower states, in the DFT code, 2 runs (3 atoms): 236 to 389 s each on 8 vCPUs (AMD EPYC 9755, Intel Xeon).", "PBEsol points that relax a cluster, with the search for lower states (first steps chosen on PET-MAD-S v1.6.0, corrected to them), in the DFT code (51 atoms): 188 s on 16 vCPUs (Intel Xeon 6975P-C).", "rev-vdW-DF2 points that relax a cluster, with the search for lower states (first steps chosen on PET-MAD-S v1.6.0, corrected to them), in the DFT code (51 atoms): 189 s on 16 vCPUs (AMD EPYC)."]}